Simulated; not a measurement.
{"formula": "CaBi6O4(AsO4)4", "space_group": "P-1", "property": "band gap", "method": {"name": "HSE06, without phonons or spin–orbit coupling, but for the values that name the coupling", "program": "dft", "known_error": "In our tests on 56 compounds of Tl, Pb or Bi, HSE06 without spin–orbit coupling missed the measured gap by 0.5 eV on average, and was usually too wide."}, "notes": ["HSE06's band edges were sought on its k-mesh, at points where the ground state's bands lie at or near their edges, and where its own levels pointed to a narrower gap. So a place that symmetry doesn't fix is usually taken from those bands, and is only rough.", "The change that spin–orbit coupling makes to the gap is from HSE06 made self-consistent with it.", "HSE06's band edges weren't searched for again with the coupling, so its gap with that may really be narrower.", "In our tests on 16 gaps under 4 eV, HSE06 with the coupling was 0.2 eV narrower than measured on average, and it can be 1 eV narrower in an ionic crystal.", "Coordinates of k are in the reciprocal axes of the conventional cell."], "caution": "The crystal's structure or ground state is in some doubt; see the notes after the results.", "values": {"band_gap_eV": 4.75, "gap_type": "indirect", "valence_top_at": "near k = (0.22, 0.35, −0.32)", "conduction_bottom_at": "zone-boundary point k = (0.5, −0.5, 0)", "least_direct_gap_eV": 4.82, "least_direct_gap_at": "near k = (0.36, 0.15, −0.16)", "band_gap_with_spin_orbit_eV": 4.23, "least_direct_gap_with_spin_orbit_eV": 4.32}, "structure": {"cell": {"a": 7.041, "b": 7.802, "c": 9.405, "alpha": 106.42, "beta": 94.59, "gamma": 112.38}, "sites": [["Ca", "1a", 0, 0, 0], ["Bi", "2i", 0.1939, 0.7103, 0.6722], ["Bi", "2i", 0.3428, 0.131, 0.5168], ["Bi", "2i", 0.4308, 0.7921, 0.0769], ["As", "2i", 0.0522, 0.2696, 0.763], ["As", "2i", 0.34, 0.3892, 0.2536], ["O", "2i", 0.0659, 0.8077, 0.4224], ["O", "2i", 0.1058, 0.2267, 0.2669], ["O", "2i", 0.1141, 0.831, 0.1335], ["O", "2i", 0.1565, 0.5185, 0.8346], ["O", "2i", 0.2396, 0.1817, 0.7572], ["O", "2i", 0.3295, 0.9084, 0.8966], ["O", "2i", 0.3401, 0.2985, 0.0675], ["O", "2i", 0.3524, 0.6192, 0.3065], ["O", "2i", 0.4504, 0.9711, 0.6335], ["O", "2i", 0.4601, 0.6123, 0.6351]], "relaxed_in": "r²SCAN", "starting_structure": "a guess, made by putting other elements into another crystal's structure, and relaxing or resizing it with learned potentials"}, "ground_state": {"method": "r²SCAN", "program": "dft", "energy_above_hull_meV_per_atom": 0, "band_gap_eV": 3.96, "band_gap_with_spin_orbit_eV": 3.47, "magnetic_order": "none"}, "notes_on_the_results": {"notes": ["The remaining notes are on the crystal's structure and ground state.", "The ground state's band edges weren't searched for again with spin–orbit coupling, so its gap with that may be too wide."]}, "run_times": {"this_property": ["HSE06 single point with band energies, 2 runs (31 atoms): 34 s (12 k-points, bands at 4 k-points) and 46 s (18 k-points, bands at 12 k-points) on 16 vCPUs (AMD EPYC).", "HSE06+SOC single point with band energies (31 atoms, 12 k-points, bands at 4 k-points): 2.2 min on 32 vCPUs (AMD EPYC).", "Together these used 93 vCPU-minutes."]}}